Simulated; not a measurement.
{"reaction": "TiCp(OH)2Cl + H2O → TiCp(OH)3 + HCl", "what": "Protolysis in the gas: the OH of H2O takes the place of Cl on Ti, and that leaves with its H.", "abbreviations": {"Cp": "cyclopentadienyl, C5H5"}, "about": "One reaction of two uncharged molecules in the gas. The first is a precursor for atomic layer or chemical vapour deposition, a fragment of one or the product of its earlier exchanges, and the other a co-reactant, etchant, by-product or radical that it may meet. Such reactions run where doses overlap, and are only analogues of those on a surface. The reaction was listed by rule, so the same pair may react faster in another way, and its molecules may never have been made. Each is taken as a monomer, though some, such as BH3 and many of Al's, dimerise. Formulas show which atoms are joined, and no multiple bonds.", "method": {"program": "PySCF 2.15.1, in Gaussian basis sets with density fitting. Elements beyond Kr have scalar-relativistic core potentials, and lighter ones no relativity.", "search": "The learned potential OrbMol-v2 searched each molecule's shapes, conformers and spins. It sought the path from random guesses with the bonds half made, and by drawing the free molecules together, and followed each saddle down on both sides. Isomers of one complex are taken to interconvert freely.", "structures": "The lowest few forms of each molecule and the lowest path's saddles were relaxed in ωB97X-D3(BJ), in def2-TZVP with def2-SVP on C and H. So were that path's intermediates, and the reactants' complex and the deepest one where the potential binds them by over 34 kJ/mol, in one whole spin. That functional also gave the harmonic vibrations (by finite differences), the dipoles, the Mayer bond orders and the Hirshfeld charges, whose free atoms are spherical, spin-restricted Hartree–Fock ones.", "energies": "Single points on those structures in def2-TZVPD, with no counterpoise correction. ωB97M-V is the main method, and each molecule has the spin that is lowest in it. Open shells are unrestricted, and so is a singlet saddle, pair's complex or molecule with a partly filled d shell, where ωB97X-D3(BJ) finds that lower. Those states were tested for stability only in that functional, from which the others start. The d⁰ molecules of Cr, Ru and Os were tested too, unless a doubt says otherwise, but are taken as open shells only where all four functionals prefer that by 8 kJ/mol or more, since exact exchange favours it. Other singlet molecules are restricted and untested. r²SCAN has no exact exchange, and usually puts barriers too low. Spin–orbit coupling is left out, but for the levels of free O, OH and halogen atoms, which are from separate first-order PBE0 runs in our DFT code.", "CCSD(T)": "On restricted Hartree–Fock orbitals with a frozen core, in def2-TZVPP, plus MP2's change on going to def2-QZVPP. It isn't extrapolated to a complete basis. Transition metals' outer s and p shells, and the d shells of Ga to Br and In to I, are correlated in these valence bases with no counterpoise correction, which overbinds their saddles and complexes (by up to 26 kJ/mol, or 39%, in a few tests in MP2).", "thermal_terms": "Ideal gases at 1 bar, of rigid rotors with unscaled harmonic vibrations, each in one conformer. The entropy of modes under about 100 cm⁻¹ is damped by Grimme's formula. All the methods share these terms.", "rates": "Transition-state theory from the free reactants over each saddle, with Eckart's tunnelling. That is in series with their meeting, as hard spheres 5 Å across, and with the products' parting, by detailed balance with such a meeting (or for a single product, with its falling apart at kT/h). They're forward rates, in the limit of high pressure, with any complex in a steady state. An error of 10 kJ/mol changes one eightfold at 300 °C. The shared entropies' error can be tenfold too, and isn't in the spread."}, "known_errors": ["Against measurements on small molecules, ωB97M-V missed three of our five marks. Its reaction enthalpies are off by 7 kJ/mol on average (8%) in 27 cases with no transition metal, which passed, and by 20 (24%) in 14 with one, which missed. Its 16 rates of abstraction are off threefold on average, which passed. Its 12 other rates are off twentyfold, and their changes between like cases by 106%, which missed. The worst are its only two of transition metals: Ti(NMe2)4 with NH3 is ten million times too slow, for no known reason, and Fe(CO)4 with H2, which changes spin, 20,000 times too fast. Its 20 activation energies are off by 7 kJ/mol (42%), which missed. In that order CCSD(T), which lacks that Ti case, is off by 6%, 16%, elevenfold, eightfold and 21%. Four more cases have no calculated rate. Nearly all the rates are of silanes and germanes, and none is of Mo, W, Ru, Rh or Ir, nor of an exchange between centres, a silylation, an addition to an oxo or a transfer of O.", "In 47 random cases with a rate, most of them small, a separate search from other random starts gave one over ten times higher in 1 (2%), by 300,000 times, and over ten times lower in 2.", "DFT refines only the potential's lowest saddle for a stage, unless that fails. "], "molecules": {"TiCp(OH)2Cl": {"spin": "singlet", "reacting_bonds": ["Ti–Cl 2.25 Å, order 1.01"], "dipole_D": 3.79, "symmetry_number": 1}, "H2O": {"spin": "singlet", "reacting_bonds": ["H–O 0.96 Å, order 1.00"], "dipole_D": 2.05, "symmetry_number": 2}, "TiCp(OH)3": {"spin": "singlet", "reacting_bonds": ["Ti–O 1.81 Å, order 1.09"], "dipole_D": 2.14, "symmetry_number": 1}, "HCl": {"spin": "singlet", "reacting_bonds": ["H–Cl 1.28 Å, order 0.99"], "dipole_D": 1.26, "symmetry_number": 1}}, "reaction_enthalpy_at_298_K_kJ_mol": {"ωB97M-V": 40.3, "PW6B95-D3(BJ)": 44.5, "PBE0-D3(BJ)": 46.1, "r²SCAN-D4": 40.8, "CCSD(T)": 42.9, "range": "5.8 kJ/mol, 14% of their mean size", "signs": "agree"}, "of_which_zero_point_kJ_mol": -8.2, "reaction_entropy_at_298_K_J_mol_K": -4.4, "ωB97M-V_reaction_free_energy_at_1_bar_kJ_mol": {"100 °C": 41.8, "200 °C": 42.0, "300 °C": 42.0, "400 °C": 41.9}, "paths": [{"whole_spin": "singlet", "tries": 224, "path": "The lowest found. A lower one may exist.", "stages": [{"saddle_between": "the reactants' complex and the products' complex, by descents on the potential, whose saddle is like this one", "imaginary_mode_cm-1": "107i", "enthalpy_over_the_free_reactants_at_298_K_kJ_mol": {"ωB97M-V": 21.5, "PW6B95-D3(BJ)": 24.9, "PBE0-D3(BJ)": 19.9, "r²SCAN-D4": 14.7, "CCSD(T)": 25.4, "range": "10.7 kJ/mol, 50% of their mean size", "signs": "agree"}, "of_which_zero_point_kJ_mol": 7.9, "entropy_at_298_K_J_mol_K": -172.5, "parting": ["Ti–Cl 3.19 Å, order 0.28", "H–O 1.05 Å, order 0.70"], "forming": ["Ti–O 2.06 Å, order 0.59", "H–Cl 1.79 Å, order 0.32"], "charge_on_the_first_reactants_atoms_e": -0.11, "structure_Å": "Ti 0.00 0.00 0.00; C -1.79 -0.02 -1.53; H -1.89 -0.83 -2.25; C -2.31 -0.01 -0.21; H -2.86 -0.82 0.27; C -1.95 1.22 0.40; H -2.13 1.52 1.43; C -1.18 1.95 -0.54; H -0.70 2.91 -0.34; C -1.10 1.20 -1.74; H -0.55 1.48 -2.64; Cl 0.61 2.08 2.34; O 0.05 -0.83 1.57; H 0.04 -0.22 2.34; O 0.73 -1.24 -1.07; H 0.62 -1.45 -2.00; O 1.66 1.22 -0.09; H 1.51 1.71 0.84; H 2.49 0.72 -0.02"}], "lowest_complexes_found": [{"what": "the reactants' complex", "enthalpy_over_the_free_reactants_at_298_K_kJ_mol": {"ωB97M-V": -32.3, "PW6B95-D3(BJ)": -30.4, "PBE0-D3(BJ)": -32.6, "r²SCAN-D4": -33.9, "range": "3.5 kJ/mol, 11% of their mean size", "signs": "agree"}, "entropy_at_298_K_J_mol_K": -139.5, "parting": ["Ti–Cl 2.27 Å, order 0.98", "H–O 0.97 Å, order 0.97"], "forming": ["Ti–O 3.28 Å, order 0.10", "H–Cl 2.83 Å, order 0.00"], "charge_on_the_first_reactants_atoms_e": -0.04}]}], "rates": {"°C": [100, 200, 300, 400], "log10_rate_constant_cm3_per_molecule_and_s": {"ωB97M-V": [-18.4, -17.7, -17.1, -16.7], "PW6B95-D3(BJ)": [-18.9, -18.0, -17.4, -17.0], "PBE0-D3(BJ)": [-18.2, -17.5, -17.0, -16.6], "r²SCAN-D4": [-17.5, -16.9, -16.5, -16.2], "CCSD(T)": [-19.0, -18.1, -17.5, -17.0], "range": [1.5, 1.2, 1.0, 0.8]}, "ωB97M-V_log10_chance_per_collision": [-9.2, -8.4, -7.9, -7.6], "ωB97M-V_limited_at_300_°C_by": "a saddle", "ωB97M-V_tunnelling_factor_at_the_highest_saddle": [1.0, 1.0, 1.0, 1.0]}, "run_times": ["search over shapes, conformers and spins, with the learned potential OrbMol-v2, 4 runs (2 to 17 atoms): 10 to 87 s each on 4 vCPUs (AMD EPYC, Intel Xeon).", "ωB97X-D3(BJ) relaxations and vibrations, and single points in four functionals, in PySCF, 2 runs (16 to 17 atoms): 2,194 to 2,711 s each on 8 vCPUs (AMD EPYC).", "ωB97X-D3(BJ) relaxations and vibrations, and single points in four functionals, in PySCF, 2 runs (2 to 3 atoms): 8 to 18 s each on 4 vCPUs (AMD EPYC).", "search for a reaction's path, with the learned potential OrbMol-v2, 2 runs (19 atoms): 631 to 887 s each on 16 vCPUs (AMD EPYC).", "ωB97X-D3(BJ) saddle search and vibrations, and single points in four functionals, in PySCF (19 atoms): 2,710 s on 8 vCPUs (Intel Xeon).", "ωB97X-D3(BJ) relaxation of a complex, its vibrations, and single points in four functionals, in PySCF (19 atoms): 2,790 s on 8 vCPUs (AMD EPYC).", "CCSD(T) in a triple-zeta basis, and MP2 in that and a quadruple-zeta one, in PySCF, 3 runs (16 to 19 atoms): 5,497 to 9,581 s each on 32 vCPUs (AMD EPYC, Intel Xeon).", "CCSD(T) in a triple-zeta basis, and MP2 in that and a quadruple-zeta one, in PySCF, 2 runs (2 to 3 atoms): 4 to 5 s each on 4 vCPUs (AMD EPYC)."]}